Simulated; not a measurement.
{"property": "how strain changes a point defect's energies", "host": "zinc-blende ZnS", "formula": "ZnS", "defect": "Na on a site of Zn paired with a vacancy of S", "symbol": "Na_Zn–v_S", "method": "Plane-wave PAW DFT, in a supercell of 256 sites with one k-point away from Γ, Gaussian smearing of 0.01 eV and no symmetry, at 0 K and without vibrations, dispersion or spin–orbit coupling. Each charge starts from its own lowest site, structure and spin, which a search of many sites, rebonded shapes and random moves had found in r²SCAN and HSE06, without strain and with an older build. Other low shapes or spins were tried again here, and any that came lower was taken. HSE06 relaxed the atoms to 0.005 eV/Å without strain, and to 0.01 at each strain of the series. DD-r²SCAN and r²SCAN each moved the atoms again, without strain. Each method has its own lattice and elastic constants, and its cutoff's middle is 390 eV in HSE06, 450 eV in DD-r²SCAN and 450 eV in r²SCAN. DD-r²SCAN is a dielectric-dependent global hybrid on r²SCAN, whose 18.4% of exact exchange is the inverse of r²SCAN's optical permittivity. G₀W₀ gives only the slope of the host's gap, on r²SCAN's orbitals and lattice and among 6×6×6 k-points. Each relaxed cell was searched for lower electronic states. A strained one starts from the unstrained structure and magnetic order, so another form may come lower under strain. Dipoles come from the stress less the perfect supercell's, averaged over the defect's own symmetry. Charged formation energies have Kumagai and Oba's correction, with r²SCAN's static permittivity and its slope in the strain. Their dipoles take the band edge's own slope, in place of the program's estimated offset.", "known_error": "Against measurements, and as a share of their mean size, HSE06 missed the volumes of 12 dopants in Si, Ge, GaAs and diamond by 20% on average, the pressure shifts of 16 levels in Si, Ge, GaAs and InP by 19%, and the traceless dipoles of 6 defects in Si and diamond by 26%, with every clear sign right. Most of those levels' shifts are largely the band's own. No other host was checked, and so no oxide or nitride.", "definitions": "Strain and stress are positive in tension. The conventional cell's a lies along x and its b in the plane of x and y, and tensors are listed as xx, yy, zz, yz, xz and xy. The elastic dipole is minus the formation energy's slope in the strain, with the atoms' chemical potentials fixed. The relaxation volume is that energy's slope in the pressure, where 1 Å³ is 6.24 meV/GPa. It's the crystal's change of volume at a fixed number of sites. An atom's listed neighbours are only its nearest, and may leave out bonds that are over about a tenth longer. So these volumes and the series leave out the new site that a vacancy's atom may take elsewhere, which its formation volume and enthalpy would include. A charged defect's values depend on where its electrons go, and have the Fermi level tied to the valence band's top unless they name the conduction band. Where a strain splits either edge, dipoles and slopes take its mean, while the series takes the highest valence state and the lowest conduction one. Under biaxial strain the crystal is a film on the named plane with a free face, and under uniaxial stress a bar along the named direction with free sides, both by linear elasticity. Slopes are for the printed orientation under each equivalent plane or direction. The series takes at each sign the one that lowers the energy most, as if the defect could turn. Each charge is oriented and turned by itself, so the difference of two charges' printed slopes needn't be a level's.", "notes": [], "host_crystal": {"space_group": "F-43m", "a_b_c_Å": {"HSE06": [5.425, 5.425, 5.425], "DD-r²SCAN": [5.393, 5.393, 5.393], "r²SCAN": [5.39, 5.39, 5.39]}, "volume_per_atom_Å3": {"HSE06": 19.96, "DD-r²SCAN": 19.61, "r²SCAN": 19.58}, "bulk_modulus_GPa": {"HSE06": 75, "DD-r²SCAN": 80, "r²SCAN": 79}, "elastic_constants_in_HSE06_GPa": {"C11": 103, "C12": 61, "C44": 48}, "band_gap_eV": {"HSE06": 3.28, "DD-r²SCAN": 3.93, "r²SCAN": 2.71}, "gap_under_pressure_meV_per_GPa": {"HSE06": 63.2, "DD-r²SCAN": 61.6, "r²SCAN": 58.5, "G₀W₀": 63.8}, "dipole_to_add_per_unit_charge_for_the_conduction_band_in_HSE06_eV": [4.7, 4.7, 4.7, 0.0, 0.0, 0.0]}, "states": [{"charge": 1, "net_spin_μB": 0, "structure_in_HSE06": {"point_group_within_0.04_Å": "3m", "in_words": "One Na has 3 S at 2.61 Å, and lies 0.40 Å from a site of Zn, which in the perfect crystal has 4 neighbours at a mean 2.35 Å. A site of S, which in the perfect crystal has 4 neighbours at a mean 2.35 Å, is empty, with 1 Na at 1.94 Å and 3 Zn at 3.00 Å from its middle. The host's other largest moves are Zn by 0.65 Å, Zn by 0.65 Å and Zn by 0.65 Å.", "nearest_atoms_Å": ["Na 0.56 0.56 -0.56", "S 2.20 2.20 0.64", "S 2.20 -0.64 -2.20", "S -0.64 2.20 -2.20", "Zn 1.18 -2.29 2.29", "Zn -2.29 1.18 2.29", "Zn -2.29 -2.29 -1.18"]}, "Bader_charges_and_volumes_in_HSE06": "Na +0.85 e and 10.6 Å³; the perfect host's S -0.98 e and 26.7 Å³; the perfect host's Zn +0.98 e and 13.2 Å³", "elastic_dipole_eV": {"HSE06": [9.3, 9.3, 9.3, 0.9, 0.9, -0.9], "DD-r²SCAN": [9.2, 9.2, 9.2, 0.8, 0.8, -0.8], "r²SCAN": [8.8, 8.8, 8.8, 0.8, 0.8, -0.8]}, "relaxation_volume_Å3": {"HSE06": 19.9, "DD-r²SCAN": 18.4, "r²SCAN": 17.9}, "relaxation_volume_with_the_Fermi_level_at_the_conduction_band_Å3": {"HSE06": 30.1, "DD-r²SCAN": 28.2, "r²SCAN": 27.2}, "slopes_of_the_formation_energy": {"meV_per_%_of_biaxial_strain": {"(0 0 1), (0 1 0), (1 0 0)": {"HSE06": -77, "DD-r²SCAN": -73, "r²SCAN": -71}}, "meV_per_%_of_strain_under_uniaxial_stress": {"[1 1 0], [1 0 -1], [0 1 -1]": {"HSE06": -30, "DD-r²SCAN": -30, "r²SCAN": -29}, "[1 -1 0], [0 1 1], [1 0 1]": {"HSE06": -48, "DD-r²SCAN": -45, "r²SCAN": -44}}}}, {"charge": -1, "net_spin_μB": 0, "structure_in_HSE06": {"point_group_within_0.04_Å": "3m", "in_words": "One Na has 3 S at 2.63 Å, and lies 0.45 Å from a site of Zn, which in the perfect crystal has 4 neighbours at a mean 2.35 Å. A site of S, which in the perfect crystal has 4 neighbours at a mean 2.35 Å, is empty, with 1 Na at 1.90 Å and 3 Zn at 1.96 Å from its middle. The host's other largest moves are Zn by 0.43 Å, Zn by 0.43 Å and Zn by 0.43 Å.", "nearest_atoms_Å": ["Na 0.55 0.55 -0.55", "Zn 0.45 -1.74 1.74", "Zn -1.74 0.45 1.74", "Zn -1.74 -1.74 -0.44", "S 2.23 2.22 0.60", "S 2.22 -0.60 -2.22", "S -0.60 2.22 -2.23"]}, "Bader_charges_and_volumes_in_HSE06": "Na +0.82 e and 9.7 Å³", "elastic_dipole_eV": {"HSE06": [-6.5, -6.5, -6.5, -2.1, -2.1, 2.1], "DD-r²SCAN": [-7.4, -7.4, -7.4, -2.3, -2.3, 2.3], "r²SCAN": [-7.6, -7.6, -7.6, -2.3, -2.3, 2.3]}, "relaxation_volume_Å3": {"HSE06": -13.8, "DD-r²SCAN": -14.8, "r²SCAN": -15.5}, "relaxation_volume_with_the_Fermi_level_at_the_conduction_band_Å3": {"HSE06": -23.9, "DD-r²SCAN": -24.7, "r²SCAN": -24.9}, "slopes_of_the_formation_energy": {"meV_per_%_of_biaxial_strain": {"(0 0 1), (0 1 0), (1 0 0)": {"HSE06": 53, "DD-r²SCAN": 59, "r²SCAN": 61}}, "meV_per_%_of_strain_under_uniaxial_stress": {"[1 1 0], [1 0 -1], [0 1 -1]": {"HSE06": 7, "DD-r²SCAN": 8, "r²SCAN": 9}, "[1 -1 0], [0 1 1], [1 0 1]": {"HSE06": 47, "DD-r²SCAN": 52, "r²SCAN": 54}}}}], "levels": [{"transition": "(+1/-1)", "above_the_valence_band_eV": {"HSE06": 2.07, "DD-r²SCAN": 2.21, "r²SCAN": 1.46}, "growth_of_its_distance_from_the_valence_band_meV_per_GPa": {"HSE06": -105, "DD-r²SCAN": -103, "r²SCAN": -104}, "growth_of_its_distance_from_the_conduction_band_meV_per_GPa": {"HSE06": 168, "DD-r²SCAN": 165, "r²SCAN": 163}}], "agreement_of_the_methods": "Each of the defect's volumes and slopes has 3 methods. Of the 12 that aren't close to zero, they agree on every sign, and their range is a median 9% of the largest size. They agree on the order of the charges' volumes.", "series_in_HSE06": {"hydrostatic_pressure": {"volume_change_%": [-1.5, 0.0, 1.5], "pressure_GPa": [1.16, 0.0, -1.09], "band_gap_eV": [3.355, 3.284, 3.213], "charge_+1": {"change_in_formation_energy_meV": [134, 0, -145], "the_same_at_the_conduction_band_meV": [205, 0, -216], "mean_distance_from_Na_to_its_3_nearest_S_Å": [2.607, 2.607, 2.611], "mean_distance_from_an_empty_site_of_S_to_its_neighbours_Å": [2.695, 2.737, 2.78]}, "charge_-1": {"change_in_formation_energy_meV": [-107, 0, 87], "mean_distance_from_Na_to_its_3_nearest_S_Å": [2.62, 2.634, 2.651], "mean_distance_from_an_empty_site_of_S_to_its_neighbours_Å": [1.91, 1.944, 1.976]}, "(+1/-1)_above_the_valence_band_eV": [1.953, 2.074, 2.19]}, "biaxial_strain_on_(0 0 1)_unless_another_is_named": {"strain_%": [-2.0, -1.0, 0.0, 1.0, 2.0], "stress_GPa": [-1.97, -0.95, 0.0, 0.9, 1.75], "volume_change_per_unit_strain": 0.82, "band_gap_eV": [3.3, 3.295, 3.284, 3.194, 3.108], "rise_of_the_valence_top_beyond_its_mean_slope_meV": [58, 27, 0, 50, 95], "what_spin–orbit_coupling_would_add_to_that_rise_meV": [-1, -1, 0, -14, -19], "charge_+1": {"change_in_formation_energy_meV": [170, 94, 0, -36, -94], "the_same_at_the_conduction_band_meV": [186, 105, 0, -126, -270], "mean_distance_from_Na_to_its_3_nearest_S_Å": [2.609, 2.608, 2.607, 2.609, 2.613], "mean_distance_from_an_empty_site_of_S_to_its_neighbours_Å": [2.69, 2.713, 2.737, 2.76, 2.783]}, "charge_-1": {"change_in_formation_energy_meV": [-197, -89, 0, -5, -21], "mean_distance_from_Na_to_its_3_nearest_S_Å": [2.618, 2.626, 2.634, 2.644, 2.654], "mean_distance_from_an_empty_site_of_S_to_its_neighbours_Å": [1.915, 1.926, 1.944, 1.963, 1.986]}, "(+1/-1)_above_the_valence_band_eV": [1.89, 1.982, 2.074, 2.089, 2.11]}, "uniaxial_stress_along_[1 1 0]_unless_another_is_named": {"strain_%": [-1.0, 0.0, 1.0], "stress_GPa": [-0.96, 0.0, 0.93], "volume_change_per_unit_strain": 0.42, "band_gap_eV": [3.26, 3.284, 3.237], "rise_of_the_valence_top_beyond_its_mean_slope_meV": [42, 0, 25], "what_spin–orbit_coupling_would_add_to_that_rise_meV": [-13, 0, -5], "charge_+1": {"direction": ["[1 1 0]", null, "[1 -1 0]"], "change_in_formation_energy_meV": [68, 0, -28], "the_same_at_the_conduction_band_meV": [44, 0, -75], "mean_distance_from_Na_to_its_3_nearest_S_Å": [2.607, 2.607, 2.608], "mean_distance_from_an_empty_site_of_S_to_its_neighbours_Å": [2.729, 2.737, 2.753]}, "charge_-1": {"direction": ["[1 -1 0]", null, "[1 1 0]"], "change_in_formation_energy_meV": [-95, 0, -21], "mean_distance_from_Na_to_its_3_nearest_S_Å": [2.631, 2.634, 2.64], "mean_distance_from_an_empty_site_of_S_to_its_neighbours_Å": [1.935, 1.944, 1.951]}, "(+1/-1)_above_the_valence_band_eV": [1.992, 2.074, 2.077]}}, "run_times": ["r²SCAN relaxation and search for lower states of the perfect supercell, in the DFT code (256 atoms): 191 s on 32 vCPUs (AMD EPYC).", "r²SCAN relaxation, in the DFT code, 5 runs (255 atoms): 136 to 324 s each on 16 vCPUs (AMD EPYC 9755, Intel Xeon).", "HSE06 relaxation and search for lower states of the perfect supercell, in the DFT code (256 atoms): 50 s on one H200.", "HSE06 relaxation and search for lower states, in the DFT code, 2 runs (255 atoms): 57 s each on one H100.", "HSE06 relaxations and searches for lower states under strain of the perfect supercell, in the DFT code, 4 runs (256 atoms): 87 to 178 s each on one H200.", "HSE06 relaxations and searches for lower states under strain, in the DFT code, 2 runs (255 atoms): 398 to 404 s each on one H100.", "DD-r²SCAN relaxation and search for lower states of the perfect supercell, in the DFT code (256 atoms): 86 s on one H200.", "DD-r²SCAN relaxation and search for lower states, in the DFT code, 2 runs (255 atoms): 85 to 86 s each on one H100.", "r²SCAN relaxation and search for lower states, in the DFT code, 2 runs (255 atoms): 229 to 249 s each on 32 vCPUs (AMD EPYC 9755)."]}